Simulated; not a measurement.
{"step": "Co(CH2CHCH2)* → Co* + CH2CHCH2*", "face": "CoSi₂(110)", "method": "r²SCAN+rVV10 single points in two plane-wave PAW programs, our DFT code and VASP 6.6.1 (at 600 eV, mostly on its GW or hard potentials, with real-space projectors and from a rough start in RPBE), on a saddle and the minima on its two sides, as rev-vdW-DF2 made them from a learned potential's path. They share the slab of 90 atoms, the k-mesh and the smearing. Both values are without spin, so that they can be compared. rev-vdW-DF2 found no moment at the saddle, though r²SCAN may have a lower, magnetic state. The minima needn't be the lowest states of the reactants and products, and a star marks what is adsorbed. This tests the programs, and says nothing of the functional's own error.", "bonded": {"before": "Co to 4 Co and 6 Si; C to 1 Co (×2)", "top": "Co to 4 Co and 6 Si; C to 1 Co (×3)", "after": "Co to 4 Co and 6 Si; C to 1 Si; C to 1 Co (×2)"}, "top_above_the_minimum_before_it_eV": {"our DFT code": 0.467, "VASP": 0.472, "difference": "0.005 eV, 1.1% of their mean size"}, "top_above_the_minimum_after_it_eV": {"our DFT code": 0.884, "VASP": 0.886, "difference": "0.002 eV, 0.2% of their mean size"}, "run_times": ["r²SCAN+rVV10 single point on a slab in our DFT code, with a search for lower electronic states, 3 runs (99 atoms): 239 to 351 s each on 16 vCPUs (Intel Xeon)."]}